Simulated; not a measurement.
{"series": "Adsorption of the hydrogen halides on Si(100)-(2×1), with one NH₂ and one H on each dimer, and every NH₂ on the same side of the row, beyond DFT", "what_changes": "the halogen", "about": "These values are gathered from the members' own records, and the series may have further members that aren't given here. A pair of members is compared in the methods that have both. The methods disagree on it if two put it in opposite orders, each by more than any stated margin, and it's otherwise too close to tell if one is within that margin. Signs are counted likewise. A percentage is null where the mean size is within the margin. Agreement between methods doesn't show that they're right.", "quantities": [{"quantity": "adsorption energy, in eV", "methods_and_checks": ["Plane-wave PAW DFT, with one adsorbate in a periodic slab's cell. A learned potential proposed the poses, r²SCAN+rVV10 relaxed the best, and the other functionals took its lowest structure, which they relaxed again on metals and left as it was elsewhere, so another form may be lower in them. Each value is for the lowest structure found in which the adsorbate stays whole, counted from the clean slab and the free adsorbate, and is negative for binding. A member that reacted in every start, or in effect in its lowest structure, is missing. Reactions weren't searched for and no barrier was calculated, so a member with no remark on a lower product may be only metastable too. Members can also differ in their cell, as each one's coverage shows, and unlike surfaces in their slab's thickness and in how fully they're ended. The methods beyond DFT are single points on r²SCAN+rVV10's structures. The RPA takes the whole slab and PBEsol's orbitals, and rSE adds renormalised single excitations. A CCSD(T)-corrected value is RPA+rSE's on the slab, or failing that r²SCAN+rVV10's, plus CCSD(T)'s difference from it on a capped cluster."], "members": [{"member": "HF", "note": "0.8 per nm²; hydrogen-bonded; in r²SCAN+rVV10 its class is unchecked against measurements; in CCSD(T) its class is unchecked against measurements", "CCSD(T)-corrected": -0.66, "RPA+rSE": -0.74, "RPA": -0.6, "r²SCAN+rVV10": -0.79, "rev-vdW-DF2": -0.76, "RPBE-D3": -0.7, "HSE06-D3": -0.74, "ωB97M-V": -0.69}, {"member": "HCl", "note": "0.8 per nm²; no bond to the surface; the search also met a lower product of a reaction, at -0.91 eV in r²SCAN+rVV10; in r²SCAN+rVV10 its class is unchecked against measurements; in CCSD(T) its class is unchecked against measurements", "CCSD(T)-corrected": -0.22, "RPA+rSE": -0.22, "RPA": -0.15, "r²SCAN+rVV10": -0.25, "rev-vdW-DF2": -0.24, "RPBE-D3": -0.23, "HSE06-D3": -0.28, "ωB97M-V": -0.22}], "agreement": {"margin": 0.05, "all methods": {"on_each_member's_sign": {"agree": 2, "disagree": 0}, "on_each_pair's_order": {"agree": 1, "disagree": 0}}, "RPA+rSE against CCSD(T)-corrected": {"on_each_member's_sign": {"agree": 2, "disagree": 0}, "on_each_pair's_order": {"agree": 1, "disagree": 0}, "mean_difference": -0.04, "mean_absolute_difference_as_percent_of_the_mean_size": 9.1, "mean_absolute_difference_in_changes_between_members_as_percent_of_their_mean_size": 18.2}, "RPA against CCSD(T)-corrected": {"on_each_member's_sign": {"agree": 2, "disagree": 0}, "on_each_pair's_order": {"agree": 1, "disagree": 0}, "mean_difference": 0.065, "mean_absolute_difference_as_percent_of_the_mean_size": 14.8, "mean_absolute_difference_in_changes_between_members_as_percent_of_their_mean_size": 2.3}, "r²SCAN+rVV10 against CCSD(T)-corrected": {"on_each_member's_sign": {"agree": 2, "disagree": 0}, "on_each_pair's_order": {"agree": 1, "disagree": 0}, "mean_difference": -0.08, "mean_absolute_difference_as_percent_of_the_mean_size": 18.2, "mean_absolute_difference_in_changes_between_members_as_percent_of_their_mean_size": 22.7}, "rev-vdW-DF2 against CCSD(T)-corrected": {"on_each_member's_sign": {"agree": 2, "disagree": 0}, "on_each_pair's_order": {"agree": 1, "disagree": 0}, "mean_difference": -0.06, "mean_absolute_difference_as_percent_of_the_mean_size": 13.6, "mean_absolute_difference_in_changes_between_members_as_percent_of_their_mean_size": 18.2}, "RPBE-D3 against CCSD(T)-corrected": {"on_each_member's_sign": {"agree": 2, "disagree": 0}, "on_each_pair's_order": {"agree": 1, "disagree": 0}, "mean_difference": -0.025, "mean_absolute_difference_as_percent_of_the_mean_size": 5.7, "mean_absolute_difference_in_changes_between_members_as_percent_of_their_mean_size": 6.8}, "HSE06-D3 against CCSD(T)-corrected": {"on_each_member's_sign": {"agree": 2, "disagree": 0}, "on_each_pair's_order": {"agree": 1, "disagree": 0}, "mean_difference": -0.07, "mean_absolute_difference_as_percent_of_the_mean_size": 15.9, "mean_absolute_difference_in_changes_between_members_as_percent_of_their_mean_size": 4.5}, "ωB97M-V against CCSD(T)-corrected": {"on_each_member's_sign": {"agree": 2, "disagree": 0}, "on_each_pair's_order": {"agree": 1, "disagree": 0}, "mean_difference": -0.015, "mean_absolute_difference_as_percent_of_the_mean_size": 3.4, "mean_absolute_difference_in_changes_between_members_as_percent_of_their_mean_size": 6.8}}}]}